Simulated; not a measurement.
{"formula": "Fr2NaPbF6", "space_group": "Fm-3m", "property": "altermagnetism and spin splitting", "method": {"name": "r²SCAN", "program": "dft", "known_error": "Its classing of a given order agreed with a second analysis for all 137 antiferromagnets in our tests, so it is as sure as the calculated order and structure."}, "notes": ["The values leave out spin–orbit coupling.", "The remaining notes are on the crystal's structure and ground state.", "Nearly all the compounds of Fr from which the hull is built are copies of like elements' compounds, so a missing competing phase is likelier than usual.", "r²SCAN can choose the wrong magnetic order, or give one to a crystal that really has none."], "caution": "The crystal's structure or ground state is in some doubt; see the notes after the results.", "structure": {"cell": {"a": 9.213}, "sites": [["Fr", "8c", 0.25, 0.25, 0.25], ["Na", "4a", 0, 0, 0], ["Pb", "4b", 0.5, 0.5, 0.5], ["F", "24e", 0.2551, 0, 0]], "relaxed_in": "r²SCAN", "starting_structure": "a guess, made by putting other elements into another crystal's structure, with its cell estimated from like compounds, by learned potentials and a fit to DFT's volumes"}, "values": {"is_altermagnet": false, "largest_spin_moment_within_a_sphere_μB": 0.17}, "ground_state": {"method": "r²SCAN", "program": "dft", "energy_above_hull_meV_per_atom": 27, "magnetic_order": "antiferromagnetic"}, "notes_on_the_results": {"notes": ["In the calculated order, spins are parallel out to 3.19 Å, and opposed in 2/3 of the F–F pairs at 3.32 Å and in none at 4.51 Å. The real crystal's pattern can be another.", "It isn't an altermagnet, since a translation takes one spin's atoms to the other's, which makes the two spins' bands the same at every k-point. None of the orders that were searched is one.", "The remaining notes are on the crystal's structure and ground state.", "In r²SCAN, a gap as narrow as this crystal's is often half the real one, or less.", "By the formula's charges, its Pb has a partly filled s shell, so in the real crystal those ions may split into two valences, and have no moments. In our tests the lowest forms of BaBiO₃, SrBiO₃ and BiO₂ had two Bi sites and no moments."]}}